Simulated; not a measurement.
{"formula": "FrAgPS3", "space_group": "C2/m", "property": "Bader charges", "method": {"name": "r²SCAN+rVV10, with Bader's analysis of the density", "program": "our DFT code", "known_error": "In our tests on over 100 crystals, our DFT code's and VASP's mean charges of an element differed by 0.01 e in the median, and by about 0.3 e at most, in perchlorates, where our DFT code's match a calculation with all the electrons."}, "notes": ["Sites are numbered by element in the order of the structure's list, and are given only where an element's atoms differ by 0.05 e or more.", "A Bader charge is not an oxidation state: in a salt it's usually smaller, and in an alloy it also counts how the atoms share the space.", "Our own script averages the atoms' charges, and gives any maximum of the density on a bond between two like atoms of a non-metal or metalloid to those atoms.", "The values leave out spin–orbit coupling.", "The remaining notes are on the crystal's structure and ground state.", "Nearly all the compounds of Fr from which the hull is built are copies of like elements' compounds, so a missing competing phase is likelier than usual.", "r²SCAN+rVV10 puts Cu's and Ag's filled d levels too high, so such a compound's gap is typically 0.6 to 1.1 eV too narrow, and can close."], "values": {"mean_charges_e": {"Fr": 0.84, "Ag": 0.33, "P": 1.33, "S": -0.83}, "charges_of_unlike_sites_e": {"S1": -0.97, "S2": -0.76}, "mean_basin_volumes_Å3": {"Fr": 40.7, "Ag": 27.9, "P": 10.8, "S": 30.8}}, "structure": {"cell": {"a": 12.738, "b": 7.204, "c": 7.921, "beta": 108.91}, "sites": [["Fr", "4i", 0.1952, 0, 0.7229], ["Ag", "4g", 0, 0.2653, 0], ["P", "4i", 0.4811, 0, 0.3503], ["S", "4i", 0.3182, 0, 0.2266], ["S", "8j", 0.0615, 0.2625, 0.3146]], "relaxed_in": "r²SCAN+rVV10", "starting_structure": "a guess, made by putting other elements into another crystal's structure, with its cell estimated from like compounds, by learned potentials and a fit to DFT's volumes"}, "ground_state": {"method": "r²SCAN+rVV10", "program": "our DFT code", "energy_above_hull_meV_per_atom": 0, "magnetic_order": "none"}, "run_times": {"this_property": ["Our DFT code, r²SCAN+rVV10 single point with Bader charges (12 atoms, 100 k-points): 9 s on 16 vCPUs (AMD EPYC)."]}}